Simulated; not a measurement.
{"reaction": "MoHCp(CO)3 + HCOOH → Mo(HCOO)Cp(CO)3 + H2", "what": "Protolysis in the gas: the HCOO of HCOOH takes the place of H on Mo, and that leaves with its H.", "abbreviations": {"Cp": "cyclopentadienyl, C5H5", "HCOO": "formate"}, "about": "One reaction of two uncharged molecules in the gas. The first is a precursor for atomic layer or chemical vapour deposition, a fragment of one or the product of its earlier exchanges, and the other a co-reactant, etchant, by-product or radical that it may meet. Such reactions run where doses overlap, and are only analogues of those on a surface. The reaction was listed by rule, so the same pair may react faster in another way, and its molecules may never have been made. Each is taken as a monomer, though some, such as BH3 and many of Al's, dimerise. Formulas show which atoms are joined, and no multiple bonds.", "method": {"program": "PySCF 2.15.1, in Gaussian basis sets with density fitting. Elements beyond Kr have scalar-relativistic core potentials, and lighter ones no relativity.", "search": "The learned potential OrbMol-v2 searched each molecule's shapes, conformers and spins. It sought the path from random guesses with the bonds half made, and by drawing the free molecules together, and followed each saddle down on both sides. Isomers of one complex are taken to interconvert freely.", "structures": "The lowest few forms of each molecule and the lowest path's saddles were relaxed in ωB97X-D3(BJ), in def2-TZVP with def2-SVP on C and H. So were that path's intermediates, and the reactants' complex and the deepest one where the potential binds them by over 34 kJ/mol, in one whole spin. That functional also gave the harmonic vibrations (by finite differences), the dipoles, the Mayer bond orders and the Hirshfeld charges, whose free atoms are spherical, spin-restricted Hartree–Fock ones.", "energies": "Single points on those structures in def2-TZVPD, with no counterpoise correction. ωB97M-V is the main method, and each molecule has the spin that is lowest in it. Open shells are unrestricted, and so is a singlet saddle, pair's complex or molecule with a partly filled d shell, where ωB97X-D3(BJ) finds that lower. Those states were tested for stability only in that functional, from which the others start. The d⁰ molecules of Cr, Ru and Os were tested too, unless a doubt says otherwise, but are taken as open shells only where all four functionals prefer that by 8 kJ/mol or more, since exact exchange favours it. Other singlet molecules are restricted and untested. r²SCAN has no exact exchange, and usually puts barriers too low. Spin–orbit coupling is left out, but for the levels of free O, OH and halogen atoms, which are from separate first-order PBE0 runs in our DFT code.", "thermal_terms": "Ideal gases at 1 bar, of rigid rotors with unscaled harmonic vibrations, each in one conformer. The entropy of modes under about 100 cm⁻¹ is damped by Grimme's formula. All the methods share these terms.", "rates": "Transition-state theory from the free reactants over each saddle, with Eckart's tunnelling. That is in series with their meeting, as hard spheres 5 Å across, and with the products' parting, by detailed balance with such a meeting (or for a single product, with its falling apart at kT/h). They're forward rates, in the limit of high pressure, with any complex in a steady state. An error of 10 kJ/mol changes one eightfold at 300 °C. The shared entropies' error can be tenfold too, and isn't in the spread."}, "known_errors": ["Against measurements on small molecules, ωB97M-V missed three of our five marks. Its reaction enthalpies are off by 7 kJ/mol on average (8%) in 27 cases with no transition metal, which passed, and by 20 (24%) in 14 with one, which missed. Its 16 rates of abstraction are off threefold on average, which passed. Its 12 other rates are off twentyfold, and their changes between like cases by 106%, which missed. The worst are its only two of transition metals: Ti(NMe2)4 with NH3 is ten million times too slow, for no known reason, and Fe(CO)4 with H2, which changes spin, 20,000 times too fast. Its 20 activation energies are off by 7 kJ/mol (42%), which missed. In that order CCSD(T), which lacks that Ti case, is off by 6%, 16%, elevenfold, eightfold and 21%. Four more cases have no calculated rate. Nearly all the rates are of silanes and germanes, and none is of Mo, W, Ru, Rh or Ir, nor of an exchange between centres, a silylation, an addition to an oxo or a transfer of O.", "In 47 random cases with a rate, most of them small, a separate search from other random starts gave one over ten times higher in 1 (2%), by 300,000 times, and over ten times lower in 2.", "DFT refines only the potential's lowest saddle for a stage, unless that fails. "], "molecules": {"MoHCp(CO)3": {"spin": "singlet", "reacting_bonds": ["Mo–H 1.70 Å, order 0.72"], "charges_e": ["Mo +0.30"], "dipole_D": 3.69, "symmetry_number": 1}, "HCOOH": {"spin": "singlet", "reacting_bonds": ["H–O 0.97 Å, order 0.95"], "dipole_D": 1.52, "symmetry_number": 1}, "Mo(HCOO)Cp(CO)3": {"spin": "singlet", "reacting_bonds": ["Mo–O 2.14 Å, order 0.57; summed over that group's 2 donor atoms, 0.65"], "charges_e": ["Mo +0.41"], "dipole_D": 4.24, "symmetry_number": 1}, "H2": {"spin": "singlet", "reacting_bonds": ["H–H 0.76 Å, order 1.00"], "dipole_D": 0.0, "symmetry_number": 2}}, "reaction_enthalpy_at_298_K_kJ_mol": {"ωB97M-V": 12.8, "PW6B95-D3(BJ)": 13.1, "PBE0-D3(BJ)": 31.9, "r²SCAN-D4": 12.5, "range": "19.4 kJ/mol, 110% of their mean size", "signs": "agree"}, "of_which_zero_point_kJ_mol": -19.0, "reaction_entropy_at_298_K_J_mol_K": -50.3, "ωB97M-V_reaction_free_energy_at_1_bar_kJ_mol": {"100 °C": 31.8, "200 °C": 36.8, "300 °C": 41.4, "400 °C": 45.8}, "paths": [{"whole_spin": "singlet", "tries": 240, "path": "The lowest found. A lower one may exist.", "stages": [{"imaginary_mode_cm-1": "447i", "enthalpy_over_the_free_reactants_at_298_K_kJ_mol": {"ωB97M-V": 162.9, "PW6B95-D3(BJ)": 159.6, "PBE0-D3(BJ)": 174.4, "r²SCAN-D4": 160.1, "range": "14.8 kJ/mol, 9% of their mean size", "signs": "agree"}, "of_which_zero_point_kJ_mol": -7.4, "entropy_at_298_K_J_mol_K": -166.0, "parting": ["Mo–H 2.15 Å, order 0.16", "H–O 1.73 Å, order 0.05"], "forming": ["Mo–O 2.72 Å, order 0.19; summed over that group's 2 donor atoms, 0.27", "H–H 0.80 Å, order 0.74"], "other_bonds_between_the_two": ["Mo–H 2.16 Å, order 0.15"], "charge_on_the_first_reactants_atoms_e": 0.49, "structure_Å": "Mo 0.00 0.00 0.00; C -1.65 1.26 0.87; H -2.69 1.01 0.67; C -0.86 0.74 1.94; H -1.18 0.03 2.70; C 0.43 1.37 1.86; H 1.26 1.22 2.55; C 0.39 2.32 0.81; H 1.22 2.95 0.51; C -0.86 2.23 0.16; H -1.17 2.80 -0.71; C -1.23 -1.49 0.18; O -1.99 -2.35 0.33; C 1.11 -1.44 0.90; O 1.69 -2.24 1.46; C -0.86 -0.05 -1.90; O -1.46 -0.14 -2.86; H 1.33 -0.94 -1.40; O 0.65 1.85 -2.66; C 1.74 1.98 -2.09; H 2.51 2.64 -2.56; O 2.10 1.41 -1.00; H 1.71 -0.25 -1.30"}], "lowest_complexes_found": [{"what": "the reactants' complex", "enthalpy_over_the_free_reactants_at_298_K_kJ_mol": {"ωB97M-V": -21.1, "PW6B95-D3(BJ)": -19.1, "PBE0-D3(BJ)": -20.2, "r²SCAN-D4": -19.4, "range": "2.0 kJ/mol, 10% of their mean size", "signs": "agree"}, "entropy_at_298_K_J_mol_K": -142.2, "parting": ["Mo–H 1.71 Å, order 0.72", "H–O 0.98 Å, order 0.91"], "forming": ["Mo–O 4.05 Å, order 0.00", "H–H 1.79 Å, order 0.05"], "charge_on_the_first_reactants_atoms_e": 0.03}]}], "rates": {"°C": [100, 200, 300, 400], "log10_rate_constant_cm3_per_molecule_and_s": {"ωB97M-V": [-37.9, -32.9, -29.6, -27.3], "PW6B95-D3(BJ)": [-37.4, -32.5, -29.3, -27.0], "PBE0-D3(BJ)": [-39.5, -34.2, -30.7, -28.1], "r²SCAN-D4": [-37.5, -32.6, -29.3, -27.0], "range": [2.1, 1.7, 1.4, 1.1]}, "ωB97M-V_log10_chance_per_collision": [-28.4, -23.5, -20.2, -17.9], "ωB97M-V_limited_at_300_°C_by": "a saddle", "ωB97M-V_tunnelling_factor_at_the_highest_saddle": [1.1, 1.1, 1.1, 1.0]}, "run_times": ["search over shapes, conformers and spins, with the learned potential OrbMol-v2, 4 runs (2 to 21 atoms): 12 to 207 s each on 4 vCPUs (AMD EPYC, Intel Xeon).", "ωB97X-D3(BJ) relaxations and vibrations, and single points in four functionals, in PySCF (18 atoms): 3,299 s on 8 vCPUs (AMD EPYC).", "ωB97X-D3(BJ) relaxations and vibrations, and single points in four functionals, in PySCF, 2 runs (2 to 5 atoms): 8 to 63 s each on 4 vCPUs (AMD EPYC).", "ωB97X-D3(BJ) relaxations and vibrations, and single points in four functionals, in PySCF (21 atoms): 5,125 s on 16 vCPUs (AMD EPYC).", "search for a reaction's path, with the learned potential OrbMol-v2, 3 runs (23 atoms): 1,181 to 1,497 s each on 16 vCPUs (AMD EPYC).", "ωB97X-D3(BJ) saddle search and vibrations, and single points in four functionals, in PySCF (23 atoms): 2,340 s on 16 vCPUs (AMD EPYC).", "ωB97X-D3(BJ) relaxation of a complex, its vibrations, and single points in four functionals, in PySCF (23 atoms): 4,291 s on 16 vCPUs (AMD EPYC)."]}